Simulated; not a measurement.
{"formula": "Sr2CeCu2Se5", "space_group": "C2/m", "property": "effective masses", "method": {"name": "r²SCAN without spin–orbit coupling or phonons, as the bare bands' conductivity masses, averaged over each edge's carriers at 300 K", "program": "The DFT code and BoltzTraP2 26.3.1"}, "notes": ["A carrier's mass is the harmonic mean over directions.", "The distance to the next band is the least at one k-point, among the states within 0.1 eV of the edge.", "Values are capped at 50 mₑ. A heavier mass is only rough, and the interpolation's noise can make it far too light.", "Coordinates of k are in the reciprocal axes of the conventional cell.", "The remaining notes are on the crystal's structure and ground state.", "r²SCAN leaves the 4f electron of trivalent Ce at the Fermi level, which can make an insulator a metal. A partly filled 4f shell has several states in r²SCAN, and a calculation can end in one that is up to 0.1 eV per atom above the lowest.", "r²SCAN puts Cu's and Ag's filled d levels too high, so such a compound's gap is typically 0.6 to 1.1 eV too narrow, and can close."], "caution": "Some of these results are doubtful; see the notes after them.", "values": {"electron_mass_mₑ": 22, "electron_masses_by_direction_mₑ": {"along b": 8.2, "at 18° from c": "over 50", "at 18° from the normal to the bc plane": "over 50"}, "electron_density_of_states_mass_mₑ": 23, "effective_density_of_conduction_states_at_300_K_per_cm3": 2.7e+21, "conduction_bottom_at": "zone-boundary point k = (0.5, 0.5, 0)", "distance_to_the_next_conduction_band_eV": 0.0, "hole_mass_mₑ": 1.6, "hole_masses_by_direction_mₑ": {"along b": 0.87, "at 3° from a": 1.5, "at 3° from the normal to the ab plane": 12}, "hole_density_of_states_mass_mₑ": 2.5, "effective_density_of_valence_states_at_300_K_per_cm3": 1e+20, "valence_top_at": "Γ", "distance_to_the_next_valence_band_eV": 0.0}, "structure": {"cell": {"a": 13.608, "b": 4.159, "c": 9.675, "beta": 115.54}, "sites": [["Sr", "4i", 0.1707, 0, 0.6946], ["Ce", "2a", 0, 0, 0], ["Cu", "4i", 0.4431, 0, 0.7078], ["Se", "2d", 0, 0.5, 0.5], ["Se", "4i", 0.1574, 0, 0.3119], ["Se", "4i", 0.3805, 0, 0.0714]], "relaxed_in": "r²SCAN", "starting_structure": "a guess, made by putting other elements into another crystal's structure, and relaxing or resizing it with learned potentials"}, "ground_state": {"method": "r²SCAN", "program": "dft", "energy_above_hull_meV_per_atom": 0, "magnetic_order": "none"}, "notes_on_the_results": {"notes": ["Electrons, whose edge lies at the zone-boundary point k = (0.5, 0.5, 0): 8.21 mₑ along b, 110 at 18° from c and 310 at 18° from the normal to the bc plane, with a harmonic mean of 22.3. Their density-of-states mass, with all bands and valleys, is 22.7 mₑ. At the edge's own wavevector, the next band lies 0.04 eV higher. Among the states within 0.1 eV of the edge, that vertical distance falls to zero.", "The gap of these bands, 0.29 eV, is well under HSE06's with spin–orbit coupling, 0.95, so their edges may be other states than the real ones, or have other shapes.", "The conduction band may be cerium's 4f, which r²SCAN misplaces.", "The remaining notes are on the crystal's structure and ground state.", "Its Ce comes out tetravalent, with no moment, which is doubtful in a compound without N, O, F or Cl: in our tests Ce was trivalent in all 30 such compounds that had a gap and a measured structure, though most of their formulas ask for that. So the real crystal, if it exists, may have moments on Ce, and then a narrower gap or none, whatever the method's usual error."], "on_the_method": {"known_error": "We have no test on bands as narrow as its electrons', whose masses depend strongly on the functional, and whose real carriers often hop as small polarons."}}, "run_times": {"this_property": ["r²SCAN single point with band energies, 5 runs (10 atoms, 108 k-points): from 8 s (bands at 69 k-points) to 48 s (bands at 320 k-points) on 16 vCPUs, summing to 1.7 min.", "r²SCAN single point with band energies, 2 runs (10 atoms, 108 k-points): 17 s (bands at 1 k-point) and 19 s (bands at 12 k-points) on 4 vCPUs (AMD EPYC).", "BoltzTraP2, band interpolation and Boltzmann transport (10 atoms, 10 bands, 592 irreducible k-points): 39 s on 4 vCPUs (AMD EPYC).", "Together these used 32 vCPU-minutes."]}}